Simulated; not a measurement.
{"formula": "RbAuNpS3", "space_group": "Cmcm", "property": "orbital make-up of the electronic states", "method": {"name": "r²SCAN+rVV10, with Löwdin's projections of the states", "program": "our DFT code", "known_error": "In our tests on 61 crystals, our DFT code and VASP agreed within 0.05 eV on a centre and 1 point on a share nine times in ten, but another choice of orbitals often changes a share by 10 to 60% of itself, and typically moves a centre by 0.1 eV, or by 0.3 for an early metal's d and 0.7 for a metal's p."}, "notes": ["Our DFT code projects the states on free atoms' orbitals, made orthogonal by Löwdin's method, and our own script averages over energy, so counts and shares are approximate.", "A shell's centre is the mean energy of the middle 80% of its filled states, over all its element's atoms, and its marks are the means around their 10% and 90% points. Its count includes its share of the bonds, so a formally empty shell has one too.", "Energies are from the valence-band top, and states are counted down to −12 eV, or −17 for Rb 4p, Np 6d and S 3p. A shell may have gaps between its marks, so its centre is a mean and needn't be a level. Weight in a distant band can pull a mark far out, and the centre too.", "In reality the 5f states of Np are much changed by spin–orbit coupling and by correlation, which are left out, so their figures are only a rough guide.", "The shares of the highest filled and the lowest empty state are means over any states that are degenerate with them. Those within 0.3 eV can differ, since a flatter band nearby can outweigh that state.", "The rest of the states lies in shells that aren't named, such as most elements' outer s, or in no orbital, as between the atoms. Most metals' empty p shells aren't projected on, so their neighbours' counts and shares take in part of that weight.", "The d shell of Np is wide enough to take in part of the neighbours' states, so its weight in the filled states can be too high.", "These states are calculated without spin–orbit coupling, which would split Au 5d and Rb 4p.", "The remaining notes are on the crystal's structure and ground state.", "A partly filled 5f shell has several states in r²SCAN, and a calculation can end in one that is up to 0.1 eV per atom above the lowest, with another gap and another ranking of the magnetic orders.", "The ground state's moments on neptunium are the spins alone, without the orbital moments that spin–orbit coupling brings. The real moments on neptunium, and their order, may be quite different, or they may vanish.", "r²SCAN puts the filled 5f levels of neptunium too high and the empty ones too low, so the real gap may be much wider than r²SCAN's.", "The ground state leaves out spin–orbit coupling, which may narrow its gap.", "r²SCAN+rVV10 can choose the wrong magnetic order, or give one to a crystal that really has none."], "caution": "The crystal's structure or ground state is in some doubt; see the notes after the results.", "values": {"filled_shells": {"Rb 4p": {"electrons_per_atom": 6.0, "centre_eV": -10.65, "lower_mark_eV": -10.8, "upper_mark_eV": -10.6}, "Au 5d": {"electrons_per_atom": 9.5, "centre_eV": -3.79, "lower_mark_eV": -5.0, "upper_mark_eV": -1.1}, "Np 6d": {"electrons_per_atom": 2.4, "centre_eV": null, "lower_mark_eV": null, "upper_mark_eV": -1.4}, "Np 5f": {"electrons_per_atom": 4.0, "centre_eV": -0.78, "lower_mark_eV": -2.0, "upper_mark_eV": -0.3}, "S 3p": {"electrons_per_atom": 4.6, "centre_eV": -2.63, "lower_mark_eV": -4.9, "upper_mark_eV": -0.7}}, "shares_within_0.3_eV_of_the_valence_band_top_percent": {"Np 5f": 57, "S 3p": 31, "Au 5d": 8, "Np 6d": 1, "the rest": 3}, "shares_within_0.3_eV_of_the_conduction_band_bottom_percent": {"Np 5f": 83, "S 3p": 9, "Np 6d": 3, "Au 5d": 2, "the rest": 3}, "shares_of_the_highest_filled_state_percent": {"Np 5f": 49, "S 3p": 38, "Au 5d": 11, "the rest": 2}, "shares_of_the_lowest_empty_state_percent": {"Np 5f": 87, "Np 6d": 6, "S 3p": 4, "the rest": 3}, "other_spins_edge_below_the_valence_band_top_eV": 0.28, "other_spins_edge_above_the_conduction_band_bottom_eV": 0.76, "top_and_bottom_have_opposite_spins": false}, "structure": {"cell": {"a": 4.066, "b": 14.463, "c": 10.337}, "sites": [["Rb", "4c", 0, 0.2594, 0.25], ["Au", "4c", 0, 0.5538, 0.25], ["Np", "4a", 0, 0, 0], ["S", "4c", 0, 0.941, 0.25], ["S", "8f", 0, 0.3759, 0.5387]], "relaxed_in": "r²SCAN+rVV10", "starting_structure": "a guess, made by putting other elements into another crystal's structure, and relaxing or resizing it with learned potentials"}, "ground_state": {"method": "r²SCAN+rVV10", "program": "our DFT code", "energy_above_hull_meV_per_atom": 0, "magnetic_order": "ferromagnetic", "kind_of_order_is_decided_in_this_method": false}, "notes_on_the_results": {"notes": ["Part of Np 6d lies far down, among the s bands, which pull its lower mark down to −12.6 eV, and can pull its centre too, which comes out at −4.47 eV, so neither is given as a value.", "The highest energy at which Rb 4p holds most of the states is −10.49 eV, and the next band begins 4.70 eV above that.", "The remaining notes are on the crystal's structure and ground state.", "The magnetic order is undecided, since the states that were compared may fill their orbitals differently.", "An earlier run with moments ended about 38 meV per atom below the ground state that is given, in a state of the electrons that the final runs didn't find again. So the crystal's energy is probably too high by about that, and the differences between its magnetic orders are in doubt."]}, "run_times": {"this_property": ["Our DFT code, r²SCAN+rVV10 single point with density of states (12 atoms, 192 k-points, 1,176-point k-mesh for the density of states, spin-polarised): 6.7 min on 16 vCPUs (Intel Xeon)."]}}